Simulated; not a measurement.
{"material": "Pm-3m SrMnO₃(100) on Fm-3m LuN(100)", "family": "junctions of semiconductors and insulators", "design": {"substrate": "LuN", "film": "SrMnO3", "fit": 1}, "method": "One abrupt interface between two stoichiometric slabs in vacuum, at 0 K, with the film strained to the substrate. Indices are on the axes of each space group's standard setting. Each crystal was relaxed beforehand in r²SCAN+rVV10 in VASP. The learned potential PET-MAD ranked its faces and endings, and with D3 chose the arrangement, and but for magnetic metals and some other magnets set the film's thinning and inner displacements and each slab's far face, which DFT holds as they are. r²SCAN+rVV10 in our DFT code (PAW, 480 eV, dipole correction) relaxed up to 6 Å on each side of the interface, and the same atoms of each slab alone, for up to three pairs of endings. The values are those of the pair with the highest work of separation less the cost of its two cuts, which is the potential's less what the bare slabs gain in DFT. Band edges are those of the unstrained bulk crystals in HSE06, plus any spin–orbit shift from r²SCAN in VASP, lined up by the atoms' potentials in each slab's middle, and followed to the interface along any field there.", "check_against_measurements": {"summary": "The valence offsets were compared with published measurements on 103 pairs, whatever face was measured, and the conduction offsets on 40, many of them derived from measured gaps. They were 0.91 and 0.93 eV off (root mean square). Half of the valence offsets were within 0.38 eV, but 19 missed by over 1 eV, and the worst by 3.9 eV. Sorted afterwards, those with a face that is said to be made neutral by a partly filled plane, or with a warning of a field, did no better than predicting no change, and those with a gap of over 6 eV were about 1.2 eV off. The work and the dipole are unchecked. About a fifth of the library was added after this comparison: most of its magnets, ordered alloys and semimetals, every crystal of over 24 atoms, and those with Pr, Nd or a noble gas.", "properties": {"valence offset": {"bar": "missed, with a mean error in a change of 0.92 eV, against a bar of 0.35 and 1.76 for predicting no change", "least_change_taken_as_resolved": "0.95 eV"}, "conduction offset": {"bar": "missed, with a mean error in a change of 0.70 eV, against a bar of 0.35 and 1.42 for predicting no change", "least_change_taken_as_resolved": "0.95 eV"}}}, "known_limit": "Where our DFT code holds a lanthanide's 4f shell in the core, it uses pslibrary's PAW files with an added f projector. That projector was set by agreement with VASP, so a repeat in VASP isn't wholly independent. Our DFT code often warns that a k-mesh, which is shifted off Γ, lacks the crystal's symmetry. For 107 bulk crystals with that warning, the HSE06 gaps were within 0.1 eV of VASP's. Its effect on the slabs is untested.", "warnings": ["HSE06 can miss a magnet's gap by over 1 eV. It makes those of iron(III)'s and chromium(III)'s oxides too wide, and those of manganese(II)'s compounds too narrow.", "The 4f electrons of Lu are held in the core, as for a trivalent atom, by pslibrary's PAW files with an added f projector that was set by agreement with VASP.", "Nothing tests how far the two crystals would react in time, or whether this interface could be grown. Other faces, endings or oxygen contents can give very different values."], "caution": "Some of these results are doubtful; see the notes after them.", "substrate": {"formula": "LuN", "space_group": "Fm-3m", "lattice_lengths_A": [4.716, 4.716, 4.716], "face": "(100)", "cells_in_the_ending": 1, "outer_planes_before_relaxing": "LuN, LuN at 2.4 Å", "on_the_relaxed_bare_face": "each element's outermost atom lies at a depth of 0.0 Å for Lu and 0.0 Å for N", "hse06_gap_eV": 1.06, "r2scan_rvv10_gap_without_spin_orbit_coupling_eV": 0.58, "spin_orbit_coupling_included": true, "bare_ionisation_energy_eV": 3.95, "bare_electron_affinity_eV": 2.88}, "film": {"formula": "SrMnO3", "space_group": "Pm-3m", "lattice_lengths_A": [3.789, 3.789, 3.789], "face": "(100)", "cells_in_the_ending": 1, "outer_planes_before_relaxing": "Mn₂O₄, Sr₂O₂ at 1.9 Å", "on_the_relaxed_bare_face": "each element's outermost atom lies at a depth of 0.0 Å for O, 0.1 Å for Mn and 1.8 Å for Sr", "space_group_note": "The group is that without the spins. The cell was relaxed in a magnetic order of lower symmetry.", "note": "The lattice lengths are the unstrained crystal's, and the bare levels the strained film's.", "hse06_gap_eV": 1.95, "r2scan_rvv10_gap_without_spin_orbit_coupling_eV": 0.97, "spin_orbit_coupling_included": false, "bare_ionisation_energy_eV": 7.9, "bare_electron_affinity_eV": 5.95}, "fit": "2 cells of SrMnO₃(100) on 5 of LuN(100), with [010] along [01-3], in 55.6 Å² and 220 atoms; the film is strained by −1.6% and −1.6% in the plane and +1.3% along its normal", "values": {"valence_offset_eV": -0.97, "conduction_offset_eV": -0.09, "work_of_separation_J_per_m2": 1.82, "shortest_distance_across_A": 1.98, "interface_dipole_eV": 2.98, "alignment": "between types I and II, as the two conduction edges are nearly level"}, "standard_errors": {}, "definitions": {"valence_offset_eV": "The film's valence edge less the substrate's.", "conduction_offset_eV": "The film's conduction edge less the substrate's.", "work_of_separation_J_per_m2": "The energy to part the interface into two relaxed slabs, with the film still strained.", "shortest_distance_across_A": "The shortest distance between an atom of the substrate and one of the film.", "interface_dipole_eV": "How far joining raises the film's levels against the substrate's, from where a common vacuum level puts them."}, "search": ["the learned potential PET-MAD, with D3's dispersion, relaxed 32 placings of 2 pairs of endings, and has a work of separation of 1.84 J/m² for this one", "LuN ends, before relaxing and in one cell of its face, in LuN, LuN at 2.4 Å", "SrMnO₃ ends, before relaxing and in one cell of its face, in Mn₂O₄, Sr₂O₂ at 1.9 Å", "the potential has no spin, and was given Ge in place of Mn"], "other_endings": ["in the same DFT with SrMnO₃ ending in Sr₂O₂, Mn₂O₄ at 1.9 Å, which ranks 1.21 J/m² behind: valence offset −1.37 eV, conduction offset −0.49 eV, dipole −1.35 eV and work of separation 0.64 J/m², with a bare ionisation energy of 3.97 eV for SrMnO₃ and O–Lu nearest across (its joined cell's furthest atom, of O, moved 0.30 Å; less sure, for states deep in a bare slab's gap)"], "bonding": "shortest distance across 1.98 Å (Mn–N, the film's atom first); contacts within 1.17 times their covalent radii and 0.7 Å of both atoms' shortest: Mn–N 1.8 per nm² at 1.98 Å, O–Lu 7.2 per nm² at 2.21–2.22 Å, Mn–Lu 1.8 per nm² at 3.04 Å", "magnetism": ["bulk SrMnO₃ is antiferromagnetic, with 2.7 µB on Mn, which came lowest from 4 collinear starts in VASP's r²SCAN before it was relaxed, by 11 meV for each magnetic atom; longer and non-collinear orders weren't tried, and the real crystal's may differ", "in our DFT code's spheres, which differ from VASP's, its magnetic atoms nearest the interface have 2.2 to 2.8 µB on Mn, against 2.2 µB on Mn at the bare face; inside the slab they have 2.3 to 2.4 µB on Mn", "SrMnO₃'s cells are counted as magnetic ones, and its slab's moments needn't cancel", "SrMnO₃'s edges leave out spin–orbit coupling", "with spins started as in the bulk, the joined cell has −0.4 µB, and its parts 0.0"], "moments_of_the_structures_atoms_bohr_magnetons": [0.0, 0.0, 0.0, 0.0, 0.0, 0.0, -0.0, 0.0, -0.0, 0.0, -0.0, 0.0, -0.0, 0.01, -0.0, -0.0, -0.0, 0.02, -0.0, 0.01, 0.0, 0.0, 0.0, 0.0, 0.0, 0.0, 0.0, 0.0, 0.0, 0.0, -0.0, 0.0, 0.0, 0.01, -0.0, 0.03, 0.0, 0.02, -0.01, 0.14, 0.0, 0.0, 0.0, 0.0, 0.0, 0.0, 0.0, 0.0, 0.0, 0.0, -0.0, 0.0, 0.0, 0.01, -0.0, 0.03, 0.0, 0.01, -0.01, 0.14, 0.0, 0.0, 0.0, 0.0, 0.0, 0.0, 0.0, 0.0, 0.0, 0.0, -0.0, 0.0, 0.0, 0.01, -0.0, 0.03, 0.0, 0.02, -0.01, 0.15, 0.0, 0.0, 0.0, 0.0, 0.0, 0.0, -0.0, 0.0, 0.0, 0.0, -0.0, 0.0, 0.0, 0.01, -0.0, 0.03, 0.0, 0.02, -0.01, 0.15, 0.0, 0.01, 0.0, -0.01, 2.37, -0.0, -0.0, -2.37, 0.0, 0.0, 0.0, -0.01, 0.0, 0.01, 2.35, 0.0, 0.0, -2.35, 0.0, 0.0, -0.0, -0.0, -0.0, 0.0, 2.34, -0.0, -0.0, -2.34, -0.0, -0.0, 0.0, -0.0, 0.0, -0.0, 2.34, 0.0, 0.0, -2.36, 0.0, 0.0, 0.0, 0.01, 0.0, -0.02, 2.3, 0.0, 0.0, -2.32, 0.0, 0.0, 0.0, 0.04, 0.0, -0.04, 2.17, 0.03, 0.02, -2.79, 0.03, 0.02, 0.0, 0.01, 0.0, -0.01, 2.37, -0.0, -0.0, -2.37, 0.0, 0.0, 0.0, -0.01, 0.0, 0.01, 2.35, -0.0, -0.0, -2.35, -0.0, -0.0, -0.0, -0.0, -0.0, 0.0, 2.34, 0.0, 0.0, -2.35, 0.0, 0.0, 0.0, 0.0, 0.0, -0.0, 2.35, -0.0, -0.0, -2.36, -0.0, -0.0, 0.0, 0.0, 0.0, 0.0, 2.3, 0.01, 0.0, -2.38, 0.01, 0.0, 0.0, -0.01, 0.0, -0.04, 2.41, 0.02, 0.02, -2.83, 0.02, 0.02], "structure": {"cell_A": [[3.335, 6.669, 0.0], [-6.669, 3.335, 0.0], [0.0, 0.0, 60.48]], "symbols": "Lu N Lu N Lu N Lu N Lu N Lu N Lu N Lu N Lu N Lu N Lu N Lu N Lu N Lu N Lu N Lu N Lu N Lu N Lu N Lu N Lu N Lu N Lu N Lu N Lu N Lu N Lu N Lu N Lu N Lu N Lu N Lu N Lu N Lu N Lu N Lu N Lu N Lu N Lu N Lu N Lu N Lu N Lu N Lu N Lu N Lu N Lu N Lu N Lu N Lu N Sr O Sr O Mn O O Mn O O Sr O Sr O Mn O O Mn O O Sr O Sr O Mn O O Mn O O Sr O Sr O Mn O O Mn O O Sr O Sr O Mn O O Mn O O Sr O Sr O Mn O O Mn O O Sr O Sr O Mn O O Mn O O Sr O Sr O Mn O O Mn O O Sr O Sr O Mn O O Mn O O Sr O Sr O Mn O O Mn O O Sr O Sr O Mn O O Mn O O Sr O Sr O Mn O O Mn O O", "substrate_atoms": 100, "positions_from_the_learned_potential_A": [[-1.67, 5.0, 7.69], [0.0, 6.67, 7.69], [-3.33, 3.33, 9.99], [-1.67, 5.0, 9.97], [-1.67, 5.0, 12.33], [-0.0, 3.33, 12.33], [-3.33, 3.33, 14.69], [-1.67, 5.0, 14.69], [-1.67, 5.0, 17.05], [-3.33, 3.33, 17.05], [-3.33, 3.33, 19.41], [-1.67, 5.0, 19.41], [-1.67, 5.0, 21.77], [-3.33, 3.33, 21.77], [-3.33, 3.33, 24.12], [-1.67, 5.0, 24.12], [-1.67, 5.0, 26.48], [-3.32, 3.36, 26.47], [-3.41, 3.32, 28.89], [-1.67, 5.01, 29.1], [-1.67, 8.34, 7.69], [-3.33, 3.34, 7.69], [-3.33, 6.67, 9.99], [-1.67, 8.34, 9.97], [-1.67, 8.34, 12.33], [-0.0, 6.67, 12.33], [-3.33, 6.67, 14.69], [-1.67, 8.34, 14.69], [-1.67, 8.34, 17.05], [-3.33, 6.67, 17.05], [-3.33, 6.67, 19.41], [-1.67, 8.34, 19.41], [-1.67, 8.34, 21.77], [-3.33, 6.67, 21.77], [-3.33, 6.67, 24.12], [-1.67, 8.34, 24.12], [-1.65, 8.31, 26.47], [-3.31, 6.65, 26.47], [-3.35, 6.74, 28.89], [-1.67, 8.37, 28.68], [-5.0, 5.0, 7.69], [-3.33, 6.67, 7.69], [-3.33, 10.0, 9.99], [-5.0, 5.0, 9.97], [-5.0, 5.0, 12.33], [-3.33, 3.33, 12.33], [0.0, 0.0, 14.69], [-5.0, 5.0, 14.69], [-5.0, 5.0, 17.05], [0.0, 0.0, 17.05], [0.0, 0.0, 19.41], [-5.0, 5.0, 19.41], [-5.0, 5.0, 21.77], [0.0, 0.0, 21.77], [0.0, 0.0, 24.12], [-5.0, 5.0, 24.12], [-4.98, 5.01, 26.48], [0.0, 0.0, 26.45], [-3.33, 10.0, 28.69], [-5.03, 5.0, 28.68], [1.67, 5.0, 7.69], [-6.67, 3.34, 7.69], [0.0, 3.33, 9.99], [1.67, 5.0, 9.97], [1.67, 5.0, 12.33], [-3.33, 6.67, 12.33], [-0.0, 3.33, 14.69], [1.67, 5.0, 14.69], [1.67, 5.0, 17.05], [-0.0, 3.33, 17.05], [-0.0, 3.33, 19.41], [1.67, 5.0, 19.41], [1.67, 5.0, 21.77], [-0.0, 3.33, 21.77], [-0.0, 3.33, 24.12], [1.67, 5.0, 24.12], [1.64, 4.98, 26.47], [-0.02, 3.36, 26.47], [0.01, 3.26, 28.89], [1.69, 5.01, 28.68], [-1.67, 1.67, 7.69], [0.0, 3.34, 7.69], [0.0, 6.67, 9.99], [-1.67, 1.67, 9.97], [-1.67, 1.67, 12.33], [3.33, 6.67, 12.33], [-0.0, 6.67, 14.69], [-1.67, 1.67, 14.69], [-1.67, 1.67, 17.05], [-0.0, 6.67, 17.05], [-0.0, 6.67, 19.41], [-1.67, 1.67, 19.41], [-1.67, 1.67, 21.77], [-0.0, 6.67, 21.77], [-0.0, 6.67, 24.12], [-1.67, 1.67, 24.12], [-1.68, 1.69, 26.47], [-0.02, 6.65, 26.46], [0.08, 6.68, 28.9], [-1.66, 1.64, 28.68], [0.84, 5.85, 52.67], [-3.33, 1.68, 52.79], [-0.83, 2.51, 52.67], [-6.66, 3.34, 52.79], [-3.33, 1.68, 50.89], [-5.83, 5.01, 50.86], [-1.66, 0.84, 50.86], [-6.66, 3.34, 50.89], [-4.16, 8.35, 50.86], [-5.0, 2.51, 50.86], [-0.83, 2.51, 48.93], [0.0, 0.01, 48.94], [0.84, 5.85, 48.93], [-3.33, 1.68, 48.94], [-6.66, 3.34, 47.02], [-4.16, 8.35, 47.02], [-5.0, 2.51, 47.02], [-3.33, 1.68, 47.02], [-5.83, 5.01, 47.02], [-1.66, 0.84, 47.02], [0.84, 5.84, 45.1], [-3.33, 1.68, 45.1], [-0.83, 2.51, 45.1], [-6.66, 3.34, 45.1], [-3.33, 1.68, 43.18], [-5.83, 5.01, 43.18], [-1.66, 0.84, 43.18], [-6.66, 3.34, 43.18], [-4.16, 8.35, 43.18], [-5.0, 2.51, 43.18], [-0.83, 2.51, 41.26], [-6.66, 3.34, 41.26], [0.84, 5.84, 41.26], [-3.33, 1.68, 41.26], [-6.66, 3.34, 39.34], [-4.16, 8.35, 39.34], [-5.0, 2.51, 39.34], [-3.33, 1.68, 39.34], [-5.83, 5.01, 39.34], [-1.66, 0.84, 39.34], [0.84, 5.84, 37.42], [-3.33, 1.68, 37.42], [-0.83, 2.51, 37.42], [-6.66, 3.34, 37.42], [-3.33, 1.68, 35.5], [0.79, 1.73, 35.49], [1.62, 7.46, 35.49], [-6.66, 3.34, 35.52], [-4.11, 8.29, 35.5], [-4.94, 2.56, 35.5], [-0.8, 2.57, 33.49], [-6.66, 3.34, 33.67], [0.78, 5.87, 33.48], [-3.33, 1.68, 33.52], [-6.66, 3.35, 31.83], [2.35, 5.11, 31.76], [-1.76, 9.03, 31.76], [-3.33, 1.68, 31.65], [-5.67, 4.91, 31.77], [-1.56, 1.0, 31.77], [-4.16, 4.18, 52.67], [-5.0, 6.68, 52.79], [-2.49, 7.52, 52.67], [-1.66, 5.01, 52.79], [-5.0, 6.68, 50.89], [-0.83, 6.68, 50.86], [-3.33, 5.84, 50.86], [-1.66, 5.01, 50.89], [-2.5, 3.34, 50.86], [0.0, 4.18, 50.86], [-2.5, 7.51, 48.93], [-1.66, 5.01, 48.94], [-4.16, 4.18, 48.93], [1.67, 3.34, 48.94], [-1.66, 5.01, 47.02], [-2.5, 3.34, 47.02], [0.0, 4.18, 47.02], [-5.0, 6.68, 47.02], [-0.83, 6.68, 47.02], [-3.33, 5.84, 47.02], [-4.16, 4.18, 45.1], [-5.0, 6.68, 45.1], [-2.5, 7.51, 45.1], [-1.66, 5.01, 45.1], [-5.0, 6.68, 43.18], [-0.83, 6.68, 43.18], [-3.33, 5.84, 43.18], [-1.66, 5.01, 43.18], [-2.5, 3.34, 43.18], [0.0, 4.18, 43.18], [-2.5, 7.51, 41.26], [-1.66, 5.01, 41.26], [-4.16, 4.18, 41.26], [-5.0, 6.68, 41.26], [-1.66, 5.01, 39.34], [-2.5, 3.34, 39.34], [0.0, 4.18, 39.34], [-5.0, 6.68, 39.34], [-0.83, 6.68, 39.34], [-3.33, 5.84, 39.34], [-4.16, 4.18, 37.42], [-5.0, 6.68, 37.42], [-2.5, 7.51, 37.42], [-1.66, 5.01, 37.42], [-5.0, 6.68, 35.5], [-0.91, 6.68, 35.39], [-3.33, 5.76, 35.39], [-1.66, 5.01, 35.62], [-2.41, 3.34, 35.4], [0.01, 4.26, 35.4], [-2.52, 7.45, 33.48], [-1.66, 5.01, 32.9], [-4.1, 4.15, 33.49], [1.67, 3.35, 33.51], [-1.67, 5.0, 31.07], [-2.8, 3.32, 31.08], [0.03, 3.87, 31.08], [1.67, 3.35, 31.65], [-0.52, 6.7, 31.08], [-3.35, 6.15, 31.08]], "relaxed_positions_A": [[-1.67, 5.0, 7.69], [0.0, 6.67, 7.69], [-3.33, 3.33, 9.99], [-1.67, 5.0, 9.97], [-1.67, 5.0, 12.33], [0.0, 3.33, 12.33], [-3.33, 3.33, 14.69], [-1.67, 5.0, 14.69], [-1.67, 5.0, 17.05], [-3.33, 3.33, 17.05], [-3.33, 3.33, 19.41], [-1.67, 5.0, 19.41], [-1.67, 5.0, 21.77], [-3.33, 3.33, 21.77], [-3.33, 3.33, 24.12], [-1.67, 5.0, 24.12], [-1.67, 5.0, 26.52], [-3.32, 3.36, 26.46], [-3.4, 3.33, 28.95], [-1.67, 5.0, 28.99], [-1.67, 8.34, 7.69], [-3.33, 3.34, 7.69], [-3.33, 6.67, 9.99], [-1.67, 8.34, 9.97], [-1.67, 8.34, 12.33], [0.0, 6.67, 12.33], [-3.33, 6.67, 14.69], [-1.67, 8.34, 14.69], [-1.67, 8.34, 17.05], [-3.33, 6.67, 17.05], [-3.33, 6.67, 19.41], [-1.67, 8.34, 19.41], [-1.67, 8.34, 21.77], [-3.33, 6.67, 21.77], [-3.33, 6.67, 24.12], [-1.67, 8.34, 24.12], [-1.65, 8.31, 26.48], [-3.31, 6.66, 26.46], [-3.34, 6.74, 28.96], [-1.66, 8.36, 28.69], [-5.0, 5.0, 7.69], [-3.33, 6.67, 7.69], [-3.33, 10.0, 9.99], [-5.0, 5.0, 9.97], [-5.0, 5.0, 12.33], [-3.33, 3.33, 12.33], [0.0, 0.0, 14.69], [-5.0, 5.0, 14.69], [-5.0, 5.0, 17.05], [0.0, 0.0, 17.05], [0.0, 0.0, 19.41], [-5.0, 5.0, 19.41], [-5.0, 5.0, 21.77], [0.0, 0.0, 21.77], [0.0, 0.0, 24.12], [-5.0, 5.0, 24.12], [-4.98, 5.02, 26.48], [-0.0, 0.0, 26.47], [-3.33, 10.0, 28.73], [-5.01, 5.01, 28.68], [1.67, 5.0, 7.69], [-6.67, 3.34, 7.69], [0.0, 3.33, 9.99], [1.67, 5.0, 9.97], [1.67, 5.0, 12.33], [-3.33, 6.67, 12.33], [0.0, 3.33, 14.69], [1.67, 5.0, 14.69], [1.67, 5.0, 17.05], [0.0, 3.33, 17.05], [0.0, 3.33, 19.41], [1.67, 5.0, 19.41], [1.67, 5.0, 21.77], [0.0, 3.33, 21.77], [0.0, 3.33, 24.12], [1.67, 5.0, 24.12], [1.64, 4.98, 26.48], [-0.02, 3.35, 26.46], [0.0, 3.26, 28.96], [1.68, 4.99, 28.68], [-1.67, 1.67, 7.69], [0.0, 3.34, 7.69], [0.0, 6.67, 9.99], [-1.67, 1.67, 9.97], [-1.67, 1.67, 12.33], [3.33, 6.67, 12.33], [0.0, 6.67, 14.69], [-1.67, 1.67, 14.69], [-1.67, 1.67, 17.05], [0.0, 6.67, 17.05], [0.0, 6.67, 19.41], [-1.67, 1.67, 19.41], [-1.67, 1.67, 21.77], [0.0, 6.67, 21.77], [0.0, 6.67, 24.12], [-1.67, 1.67, 24.12], [-1.68, 1.69, 26.48], [-0.02, 6.65, 26.46], [0.07, 6.67, 28.95], [-1.68, 1.65, 28.69], [0.84, 5.85, 52.52], [-3.33, 1.68, 52.64], [-0.83, 2.51, 52.52], [-6.66, 3.34, 52.64], [-3.33, 1.68, 50.74], [-5.83, 5.01, 50.71], [-1.66, 0.84, 50.71], [-6.66, 3.34, 50.74], [-4.16, 8.35, 50.71], [-5.0, 2.51, 50.71], [-0.83, 2.51, 48.78], [0.0, 0.01, 48.79], [0.84, 5.85, 48.78], [-3.33, 1.68, 48.79], [-6.66, 3.34, 46.87], [-4.16, 8.35, 46.87], [-5.0, 2.51, 46.87], [-3.33, 1.68, 46.87], [-5.83, 5.01, 46.87], [-1.66, 0.84, 46.87], [0.84, 5.85, 44.95], [-3.33, 1.68, 44.95], [-0.83, 2.51, 44.95], [-6.66, 3.34, 44.95], [-3.33, 1.68, 43.03], [-5.83, 5.01, 43.03], [-1.66, 0.84, 43.03], [-6.66, 3.34, 43.03], [-4.16, 8.35, 43.03], [-5.0, 2.51, 43.03], [-0.83, 2.51, 41.11], [-6.66, 3.34, 41.11], [0.84, 5.85, 41.11], [-3.33, 1.68, 41.11], [-6.66, 3.34, 39.19], [-4.16, 8.35, 39.19], [-5.0, 2.51, 39.19], [-3.33, 1.68, 39.19], [-5.83, 5.01, 39.19], [-1.66, 0.84, 39.19], [0.84, 5.85, 37.27], [-3.33, 1.68, 37.27], [-0.83, 2.51, 37.27], [-6.66, 3.34, 37.27], [-3.33, 1.68, 35.36], [0.76, 1.71, 35.36], [1.63, 7.44, 35.36], [-6.66, 3.34, 35.41], [-4.09, 8.31, 35.36], [-4.96, 2.59, 35.36], [-0.82, 2.57, 33.4], [-6.66, 3.34, 33.51], [0.78, 5.85, 33.39], [-3.33, 1.68, 33.44], [-6.66, 3.34, 31.76], [2.37, 5.11, 31.53], [-1.75, 9.04, 31.55], [-3.33, 1.67, 31.53], [-5.7, 4.92, 31.54], [-1.57, 0.98, 31.56], [-4.16, 4.18, 52.52], [-5.0, 6.68, 52.64], [-2.49, 7.52, 52.52], [-1.66, 5.01, 52.64], [-5.0, 6.68, 50.74], [-0.83, 6.68, 50.71], [-3.33, 5.85, 50.71], [-1.66, 5.01, 50.74], [-2.5, 3.34, 50.71], [0.0, 4.18, 50.71], [-2.5, 7.51, 48.78], [-1.66, 5.01, 48.79], [-4.16, 4.18, 48.78], [1.67, 3.34, 48.79], [-1.66, 5.01, 46.87], [-2.5, 3.34, 46.87], [0.01, 4.18, 46.87], [-5.0, 6.68, 46.87], [-0.83, 6.68, 46.87], [-3.33, 5.85, 46.87], [-4.16, 4.18, 44.95], [-5.0, 6.68, 44.95], [-2.5, 7.51, 44.95], [-1.66, 5.01, 44.95], [-5.0, 6.68, 43.03], [-0.83, 6.68, 43.03], [-3.33, 5.85, 43.03], [-1.66, 5.01, 43.03], [-2.5, 3.34, 43.03], [0.01, 4.18, 43.03], [-2.5, 7.51, 41.11], [-1.66, 5.01, 41.11], [-4.16, 4.18, 41.11], [-5.0, 6.68, 41.11], [-1.66, 5.01, 39.19], [-2.5, 3.34, 39.19], [0.01, 4.18, 39.19], [-5.0, 6.68, 39.19], [-0.83, 6.68, 39.19], [-3.33, 5.85, 39.19], [-4.16, 4.18, 37.27], [-5.0, 6.68, 37.27], [-2.5, 7.51, 37.27], [-1.66, 5.01, 37.27], [-5.0, 6.68, 35.36], [-0.9, 6.72, 35.34], [-3.37, 5.77, 35.34], [-1.66, 5.01, 35.32], [-2.42, 3.3, 35.34], [0.04, 4.25, 35.34], [-2.51, 7.45, 33.39], [-1.66, 5.01, 33.38], [-4.11, 4.17, 33.39], [1.67, 3.35, 33.44], [-1.67, 5.01, 30.97], [-2.76, 3.46, 31.07], [-0.12, 3.91, 31.07], [1.67, 3.34, 31.51], [-0.56, 6.56, 31.07], [-3.21, 6.11, 31.07]], "largest_force_eV_per_A": 0.191}, "notes_on_the_results": {"warnings": ["The slab of LuN carries a field, by which its levels are put 0.20 eV higher at the interface than in its middle. The values are less sure for that.", "Alone, the slab of SrMnO₃ has states deep in its gap, as a face that isn't fully reconstructed does. Its bare levels, the dipole and the work may therefore be far from a real surface's, and so may the line-up where the crystals hardly bond.", "The joined cell has next to no gap in r²SCAN, so the offsets depend on how the states there are filled.", "Relaxation hadn't settled in the joined cell (0.19 eV/Å)."]}, "run_times": ["structure search with the learned potential PET-MAD and D3 (220 atoms): 421 s on 16 vCPUs (AMD EPYC).", "r²SCAN+rVV10 potentials and edges of a bulk crystal in our DFT code (2 atoms): 7 s on 16 vCPUs (AMD EPYC).", "HSE06 band edges of a bulk crystal in our DFT code (2 atoms): 9 s on 16 vCPUs (AMD EPYC).", "r²SCAN+rVV10 potentials and edges of a bulk crystal in our DFT code (10 atoms): 9 s on 16 vCPUs (AMD EPYC).", "HSE06 band edges of a bulk crystal in our DFT code (10 atoms): 10 s on 16 vCPUs (AMD EPYC).", "r²SCAN+rVV10 relaxation of a slab in our DFT code, 5 runs (100 to 220 atoms): 171 to 10,220 s each on 16 vCPUs (AMD EPYC).", "r²SCAN+rVV10 single point of a slab in our DFT code, 2 runs (220 atoms): 2,716 to 2,806 s each on 60 vCPUs (AMD EPYC).", "r²SCAN+rVV10 single point of a slab in our DFT code (100 atoms): 348 s on 16 vCPUs (Intel Xeon).", "r²SCAN+rVV10 relaxation of a slab in our DFT code, 2 runs (120 atoms): 219 to 411 s each on 16 vCPUs (AMD EPYC).", "r²SCAN+rVV10 single point of a slab in our DFT code, 2 runs (120 atoms): 282 to 305 s each on 16 vCPUs (AMD EPYC)."]}